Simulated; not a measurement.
{"material": "P6₃/mmc Hf(10-10) on Pmc2₁ AlGaN₂(010) [wurtzite (10-10)]", "family": "metals on semiconductors and insulators", "design": {"substrate": "AlGaN2", "film": "Hf", "fit": 1}, "method": "One abrupt interface between two stoichiometric slabs in vacuum, at 0 K, with the film strained to the substrate. Indices are on the axes of each space group's standard setting. Each crystal was relaxed beforehand in r²SCAN+rVV10 in VASP. The learned potential PET-MAD ranked its faces and endings, and with D3 chose the arrangement, and but for magnetic metals and some other magnets set the film's thinning and inner displacements and each slab's far face, which DFT holds as they are. r²SCAN+rVV10 in our DFT code (PAW, 480 eV, dipole correction) relaxed up to 6 Å on each side of the interface, and the same atoms of each slab alone, for up to three pairs of endings. The values are those of the pair with the highest work of separation less the cost of its two cuts, which is the potential's less what the bare slabs gain in DFT. Band edges are those of the unstrained bulk crystals in HSE06, plus any spin–orbit shift from r²SCAN in VASP, lined up by the atoms' potentials in each slab's middle, and followed to the interface along any field there.", "check_against_measurements": {"summary": "The barriers were compared with published measurements on 249 pairs, whatever face was measured and with a pair's two barriers related by its measured gap, and were 0.45 eV off for electrons and 0.53 for holes (root mean square), with the largest misses on wide gaps. Their differences between two substrates under one metal beat predicting none, though for electrons only narrowly without the gaps of over 5 eV, but those between two metals on one substrate didn't: they were 0.44 eV off against 0.38, though 70% of those measured at 0.2 eV or more had the right sign. The works were compared with those of 62 pairs, mostly from liquid drops on ceramics or glass and then raised by 28% (the median by which the solid metals' calculated surface energies exceed their liquids' measured surface tensions), and were 0.76 J/m² too high on average, most of all on nitrides, SiC and diamond, and their differences were worse than predicting none (1.04 against 0.54 J/m²). The dipole is unchecked. Where two metals' barriers were calculated to differ by 0.65 eV or more, the measured difference was typically a third of that, so a ranking of metals is the calculation's, and may not hold in real contacts. The 25 electron barriers that were calculated at 0.6 eV or less, with 1.5 eV or more for holes, were 0.5 eV too low on average. About a fifth of the library was added after this comparison: most of its magnets, ordered alloys and semimetals, every crystal of over 24 atoms, and those with Pr, Nd or a noble gas. Eleven electron barriers with those metals, seven of them Cr's, were then 0.77 eV off, or 0.43 without Cr on BN, which was 2.2 eV too low. Three more were stopped unfinished.", "properties": {"electron barrier": {"bar": "missed, with an error in a change of substrate of 0.63 eV, against a bar of 0.40 and 1.31 for predicting no change", "least_change_taken_as_resolved": "0.65 eV"}, "hole barrier": {"bar": "missed, with an error in a change of substrate of 0.80 eV, against a bar of 0.40 and 1.71 for predicting no change", "least_change_taken_as_resolved": "0.8 eV"}}, "failed": {"a barrier's change between two metals on one substrate": "an error of 0.44 eV, against a bar of 0.40 and 0.38 for predicting no change", "work of separation": "an error in a change of 1.04 J/m², against a bar of 0.45 and 0.54 for predicting no change"}}, "known_limit": "Against measurements of liquid metals on crystals with a gap, this method's works of separation did worse than predicting no change. They are those of ideal, clean faces, and can be many times the measured ones, above all on diamond, SiC and nitrides.", "warnings": ["Under this face, AlGaN₂'s ordered cell has planes with unlike shares of Ga and Al, where a random alloy's are alike. So its bare levels and the values belong to this ordering and ending, and needn't be the alloy's.", "AlGaN₂ is a small ordered cell, which stands for a crystal whose mixed atoms are usually disordered. Its gap and band edges may differ from a random one's by a few tenths of an eV.", "Nothing tests how far the two crystals would react in time, or whether this interface could be grown. Other faces, endings or oxygen contents can give very different values."], "substrate": {"formula": "AlGaN2", "space_group": "Pmc2_1", "lattice_lengths_A": [3.141, 5.435, 5.088], "face": "(010)", "cells_in_the_ending": 1, "outer_planes_before_relaxing": "GaN, AlN at 0.9 Å, AlN at 2.7 Å", "on_the_relaxed_bare_face": "each element's outermost atom lies at a depth of 0.0 Å for N, 0.2 Å for Ga and 0.8 Å for Al", "hse06_gap_eV": 4.39, "r2scan_rvv10_gap_without_spin_orbit_coupling_eV": 3.55, "spin_orbit_coupling_included": true, "bare_ionisation_energy_eV": 6.84, "bare_electron_affinity_eV": 2.45}, "film": {"formula": "Hf", "space_group": "P6_3/mmc", "lattice_lengths_A": [3.183, 3.183, 5.022], "face": "(10-10)", "cells_in_the_ending": 1, "outer_planes_before_relaxing": "Hf, Hf at 0.9 Å, Hf at 2.8 Å", "note": "The lattice lengths are the unstrained crystal's, and the bare levels the strained film's.", "bare_work_function_eV": 3.94}, "fit": "1 cell of Hf(10-10) on 1 of AlGaN₂(010), with [1-210] along [100], in 16.0 Å² and 42 atoms; the film is strained by +1.3% and −1.3% in the plane and +0.3% along its normal", "values": {"electron_barrier_eV": 1.99, "hole_barrier_eV": 2.4, "work_of_separation_J_per_m2": 4.3, "shortest_distance_across_A": 2.02, "interface_dipole_eV": -0.49}, "standard_errors": {}, "definitions": {"electron_barrier_eV": "The substrate's conduction edge less the Fermi level.", "hole_barrier_eV": "The Fermi level less the substrate's valence edge.", "work_of_separation_J_per_m2": "The energy to part the interface into two relaxed slabs, with the film still strained.", "shortest_distance_across_A": "The shortest distance between an atom of the substrate and one of the film.", "interface_dipole_eV": "How far joining raises the film's levels against the substrate's, from where a common vacuum level puts them."}, "search": ["the learned potential PET-MAD, with D3's dispersion, relaxed 32 placings, and has a work of separation of 4.22 J/m² for this one", "AlGaN₂ ends, before relaxing and in one cell of its face, in GaN, AlN at 0.9 Å, AlN at 2.7 Å", "Hf ends, before relaxing and in one cell of its face, in Hf, Hf at 0.9 Å, Hf at 2.8 Å", "AlGaN₂'s indices are on its ordered cell's axes, and its (010) is the (10-10) face of its parent wurtzite"], "other_endings": [], "bonding": "shortest distance across 2.02 Å (Hf–N, the film's atom first); contacts within 1.17 times their covalent radii and 0.7 Å of both atoms' shortest: Hf–N 6.3 per nm² at 2.02 Å, Hf–Ga 12.5 per nm² at 3.16 Å", "structure": {"cell_A": [[3.141, 0.0, 0.0], [0.0, 5.088, 0.0], [0.0, 0.0, 48.0]], "symbols": "Ga N Al N N Al N Ga Ga N Al N N Al N Ga Ga N Al N N Al N Ga Ga N Al N N Al N Ga Hf Hf Hf Hf Hf Hf Hf Hf Hf Hf", "substrate_atoms": 32, "positions_from_the_learned_potential_A": [[3.14, 0.17, 7.36], [0.0, 1.96, 7.14], [1.57, 2.53, 7.91], [1.57, 4.42, 8.01], [1.57, 1.89, 9.75], [1.57, 0.01, 9.83], [3.14, 4.5, 10.66], [3.14, 2.53, 10.67], [0.0, 0.0, 12.51], [0.0, 1.96, 12.54], [1.57, 2.54, 13.42], [1.57, 4.43, 13.45], [1.57, 1.89, 15.18], [1.57, 0.0, 15.22], [0.0, 4.51, 16.09], [0.0, 2.55, 16.12], [0.0, 0.0, 17.95], [0.0, 1.96, 17.98], [1.57, 2.54, 18.85], [1.57, 4.43, 18.89], [1.57, 1.89, 20.62], [1.57, 0.0, 20.65], [0.0, 4.51, 21.53], [0.0, 2.55, 21.55], [3.14, 0.01, 23.36], [0.0, 1.97, 23.43], [1.57, 2.55, 24.29], [1.57, 4.44, 24.29], [1.57, 1.89, 26.07], [1.57, 0.0, 26.03], [3.14, 4.5, 26.9], [3.14, 2.46, 27.09], [1.57, 2.19, 40.86], [0.0, 4.73, 39.96], [0.01, 2.19, 38.19], [1.58, 4.73, 37.23], [1.59, 2.19, 35.42], [0.02, 4.73, 34.47], [0.01, 2.19, 32.65], [1.58, 4.74, 31.69], [1.58, 2.19, 29.9], [0.01, 4.72, 28.92]], "relaxed_positions_A": [[3.14, 0.17, 7.36], [0.0, 1.96, 7.14], [1.57, 2.53, 7.91], [1.57, 4.42, 8.01], [1.57, 1.89, 9.75], [1.57, 0.01, 9.83], [3.14, 4.5, 10.66], [3.14, 2.53, 10.67], [0.0, 0.0, 12.51], [0.0, 1.96, 12.54], [1.57, 2.54, 13.42], [1.57, 4.43, 13.45], [1.57, 1.89, 15.18], [1.57, 0.0, 15.22], [0.0, 4.51, 16.09], [0.0, 2.55, 16.12], [0.0, 0.0, 17.95], [0.0, 1.96, 17.98], [1.57, 2.54, 18.85], [1.57, 4.43, 18.89], [1.57, 1.89, 20.62], [1.57, 0.0, 20.65], [0.0, 4.51, 21.53], [0.0, 2.55, 21.55], [3.14, 0.01, 23.37], [0.0, 1.97, 23.42], [1.57, 2.55, 24.3], [1.57, 4.44, 24.29], [1.57, 1.88, 26.07], [1.57, -0.01, 26.04], [3.14, 4.48, 26.89], [3.14, 2.42, 27.13], [1.56, 2.16, 40.76], [-0.01, 4.7, 39.86], [-0.0, 2.16, 38.1], [1.57, 4.7, 37.13], [1.57, 2.16, 35.32], [0.0, 4.7, 34.37], [0.0, 2.16, 32.55], [1.57, 4.71, 31.63], [1.57, 2.15, 29.86], [0.0, 4.69, 28.9]], "largest_force_eV_per_A": 0.034}, "run_times": ["structure search with the learned potential PET-MAD and D3 (42 atoms): 96 s on 16 vCPUs (AMD EPYC).", "r²SCAN+rVV10 potentials and edges of a bulk crystal in our DFT code (8 atoms): 5 s on 16 vCPUs (AMD EPYC).", "HSE06 band edges of a bulk crystal in our DFT code (8 atoms): 7 s on 16 vCPUs (AMD EPYC).", "r²SCAN+rVV10 relaxation of a slab in our DFT code, 3 runs (10 to 42 atoms): 19 to 113 s each on 16 vCPUs (AMD EPYC, Intel Xeon).", "r²SCAN+rVV10 single point of a slab in our DFT code, 3 runs (10 to 42 atoms): 18 to 54 s each on 16 vCPUs (AMD EPYC, Intel Xeon)."]}